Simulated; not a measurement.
{"capacitor": "A film of wurtzite Al₀.₆₇Sc₀.₃₃N (0001), 8 cation planes thick, at the polar bulk's lattice, between W-ended WN(0001) electrodes", "model": "It's a periodic stack at 0 K, which starts as one domain with abrupt, coherent interfaces, though the search may move their outermost anions. One slab of the electrode joins the film's top to the next image's bottom, which shorts the capacitor. The cell's area is 27.6 Å², each plane has 3 of the film's cations, and the electrodes are strained onto it. The alloy is one ordered arrangement, with the same composition in every layer, and its rarer cations in zigzag chains of neighbours across the film, so its gap can differ from a random alloy's. Unless a change is named, the film starts stoichiometric, in whole bilayers. Polarisation is counted from the flat, layered form's, so it points to the metal-polar face.", "method": "Plane-wave PAW DFT in VASP 6.6.1 at 520 eV, with 6 irreducible k-points, Gaussian smearing of 0.15 eV and no spin. For each face the learned potential PET-MAD proposed structures, from a basin-hopping search of the registry and the outermost atoms' places, at one orientation of the electrode. Where it found several low ones, they were ranked by three DFT steps each, in a film of 6 cation planes whose middle was held as in the bulk. The whole stack's atoms and its third cell vector were then relaxed in r²SCAN+rVV10, with PET-MAD proposing the steps. Every other method is a single point on that structure. A barrier is the distance from the Fermi level to the film's band edge, extrapolated to its outermost cations along the straight line of the electrostatic potential at its middle's atoms, whose slope is the field. In a polar (001) fluorite that line is fitted with a tail from each face, which falls to 31% a plane, so its field is the one that the middle would have without the faces' distortions. r²SCAN+rVV10's edges are those of a crystal that repeats the film's middle, on a Γ-centred mesh and without spin–orbit coupling. Each other method's edges are those, moved by its difference from r²SCAN+rVV10 in the bulk. r²SCAN+rVV10, PBEsol, LDA and RPBE, whose gaps are too small, are each self-consistent in the whole stack, as is TASK, whose gap is wider. The values with HSE06's edges keep r²SCAN+rVV10's potential and Fermi level in the stack. Here HSE06 is also self-consistent in the whole stack, electrode included, on a coarser mesh of 2 irreducible k-points. Its difference from r²SCAN+rVV10 on that mesh is added to r²SCAN+rVV10's values on the usual one. A hybrid isn't reliable in metals, so neither HSE06 value is a reference for the other. As a second code, Quantum ESPRESSO 7.5 repeats PBEsol on the same structure and k-points, with PseudoDojo's norm-conserving pseudopotentials at 84 Ry.", "known_errors": "These ideal interfaces miss our marks against measured ones, which are rough, oxidised and full of defects. Our 52 barriers with HSE06's edges are a mean of 0.6 eV (28%) off, counting three that we couldn't calculate as wholly wrong, and their changes between electrodes 0.47 eV (94%), with 71% of signs right. In GaN the Fermi level always came out too near the valence band, by up to 1.2 eV. In our own tests, HSE06 in the whole stack differed from its edges alone by a mean of 0.15 eV, and by up to 0.7 (25%). An electrode twice as thick moved two stacks' barriers by up to 0.07 eV (3%), and Quantum ESPRESSO matched VASP's PBEsol barriers to a mean of 0.01 eV (under 1%). Faces of nearly the same energy can have very different barriers, and the search can miss a lower one. Between HfO₂, Hf₀.₅Zr₀.₅O₂ and ZrO₂ on one electrode, beyond the usual shift between those films, 30% of the barriers differed by over 0.25 eV (14% of their mean), and the worst by 2.5 eV, which can reverse the change on switching. So such a difference may come from the face that was found, and not from the film or electrode.", "numerical_checks": "The relaxation took 13 DFT points, and left a largest force of 0.023 eV/Å. A single point with spin ended with moments of up to 0.38 µB, on W, and an energy 0.040 eV a cell lower. A finer k-mesh moves PBEsol's barriers by up to 0.022 eV (0.8% of its gap), and the voltage across the film from 0.841 to 0.827 V (by 2%). Spin moves r²SCAN+rVV10's barriers by up to 0.009 eV (0.3% of its gap), and the voltage across the film from 0.941 to 0.953 V (by 1%).", "the_film's_bulk": {"lattice": "stress-free", "atoms_in_its_cell": 12, "that_cell's_r²SCAN+rVV10_edges_A": [5.636, 5.657, 4.96], "angles_deg": [90.0, 90.0, 119.9], "gaps_eV": {"r²SCAN+rVV10": 3.28, "PBEsol": 2.8, "LDA": 2.75, "RPBE": 2.94, "TASK": 3.93, "HSE06": 4.2}, "the_polar_phase's_r²SCAN+rVV10_polarisation_across_the_film_uC_per_cm2": 106.3, "its_PBEsol_optical_permittivity": 5.7}, "the_electrodes": {"crystal": "NiAs-type WN", "face": "W-ended WN(0001)", "r²SCAN+rVV10_bulk_a_b_c_A": [2.826, 2.826, 5.783], "principal_strains_to_fit_the_film_percent": [0.2, -0.3], "atomic_planes": 9, "atoms_in_its_first_plane": {"W": 4}}, "outcome_polarised_upwards": "It stays polar, with 105% of the bulk's polarisation across its middle.", "barriers_at_the_bottom_and_top_eV": {"HSE06's edges on r²SCAN+rVV10's line-up": {"for_electrons": [0.94, 1.88], "for_holes": [3.33, 2.39]}, "r²SCAN+rVV10": {"for_electrons": [0.6, 1.54], "for_holes": [2.75, 1.81]}, "PBEsol": {"for_electrons": [0.42, 1.27], "for_holes": [2.44, 1.6]}, "LDA": {"for_electrons": [0.4, 1.22], "for_holes": [2.42, 1.6]}, "RPBE": {"for_electrons": [0.5, 1.38], "for_holes": [2.51, 1.63]}, "TASK": {"for_electrons": [0.89, 1.92], "for_holes": [3.11, 2.08]}, "HSE06 in the whole stack": {"for_electrons": [0.99, 1.99], "for_holes": [3.27, 2.27]}, "PBEsol in Quantum ESPRESSO": {"for_electrons": [0.42, 1.27], "for_holes": [2.45, 1.6]}}, "upward_field_in_the_film_MV_per_cm": {"r²SCAN+rVV10": 5.4, "PBEsol": 4.8, "LDA": 4.7, "RPBE": 5.0, "TASK": 5.9, "HSE06 in the whole stack": 5.7, "PBEsol in Quantum ESPRESSO": 4.9}, "barriers_on_the_coarser_mesh_eV": {"r²SCAN+rVV10": {"for_electrons": [0.66, 1.5], "for_holes": [2.69, 1.85]}, "HSE06": {"for_electrons": [1.06, 1.95], "for_holes": [3.21, 2.31]}}, "run_times": ["search for an interface's structure with the learned potential PET-MAD, 2 runs (60 atoms): 281 to 305 s each on 32 vCPUs (AMD EPYC).", "first relaxation of a capacitor with the learned potential PET-MAD, 5 runs (72 to 84 atoms): 16 to 28 s each on 8 vCPUs (AMD EPYC, Intel Xeon).", "PBEsol single points of a capacitor, and of a crystal that repeats its film's middle, in Quantum ESPRESSO (84 atoms): 984 s on 32 vCPUs (AMD EPYC)."]}